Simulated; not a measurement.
{"material": "Fd-3m YNi₂(110) on Ia-3 Sc₂O₃(110)", "family": "metals on semiconductors and insulators", "design": {"substrate": "Sc2O3", "film": "YNi2", "fit": 1}, "method": "One abrupt interface between two stoichiometric slabs in vacuum, at 0 K, with the film strained to the substrate. Indices are on the axes of each space group's standard setting. Each crystal was relaxed beforehand in r²SCAN+rVV10 in VASP. The learned potential PET-MAD ranked its faces and endings, and with D3 chose the arrangement, and but for magnetic metals and some other magnets set the film's thinning and inner displacements and each slab's far face, which DFT holds as they are. r²SCAN+rVV10 in our DFT code (PAW, 480 eV, dipole correction) relaxed up to 6 Å on each side of the interface, and the same atoms of each slab alone, for up to three pairs of endings. The values are those of the pair with the highest work of separation less the cost of its two cuts, which is the potential's less what the bare slabs gain in DFT. Band edges are those of the unstrained bulk crystals in HSE06, plus any spin–orbit shift from r²SCAN in VASP, lined up by the atoms' potentials in each slab's middle, and followed to the interface along any field there.", "check_against_measurements": {"summary": "The barriers were compared with published measurements on 249 pairs, whatever face was measured and with a pair's two barriers related by its measured gap, and were 0.45 eV off for electrons and 0.53 for holes (root mean square), with the largest misses on wide gaps. Their differences between two substrates under one metal beat predicting none, though for electrons only narrowly without the gaps of over 5 eV, but those between two metals on one substrate didn't: they were 0.44 eV off against 0.38, though 70% of those measured at 0.2 eV or more had the right sign. The works were compared with those of 62 pairs, mostly from liquid drops on ceramics or glass and then raised by 28% (the median by which the solid metals' calculated surface energies exceed their liquids' measured surface tensions), and were 0.76 J/m² too high on average, most of all on nitrides, SiC and diamond, and their differences were worse than predicting none (1.04 against 0.54 J/m²). The dipole is unchecked. Where two metals' barriers were calculated to differ by 0.65 eV or more, the measured difference was typically a third of that, so a ranking of metals is the calculation's, and may not hold in real contacts. The 25 electron barriers that were calculated at 0.6 eV or less, with 1.5 eV or more for holes, were 0.5 eV too low on average. About a fifth of the library was added after this comparison: most of its magnets, ordered alloys and semimetals, every crystal of over 24 atoms, and those with Pr, Nd or a noble gas. Eleven electron barriers with those metals, seven of them Cr's, were then 0.77 eV off, or 0.43 without Cr on BN, which was 2.2 eV too low. Three more were stopped unfinished.", "properties": {"electron barrier": {"bar": "missed, with an error in a change of substrate of 0.63 eV, against a bar of 0.40 and 1.31 for predicting no change", "least_change_taken_as_resolved": "0.65 eV"}, "hole barrier": {"bar": "missed, with an error in a change of substrate of 0.80 eV, against a bar of 0.40 and 1.71 for predicting no change", "least_change_taken_as_resolved": "0.8 eV"}}, "failed": {"a barrier's change between two metals on one substrate": "an error of 0.44 eV, against a bar of 0.40 and 0.38 for predicting no change", "work of separation": "an error in a change of 1.04 J/m², against a bar of 0.45 and 0.54 for predicting no change"}}, "known_limit": "Against measurements of liquid metals on crystals with a gap, this method's works of separation did worse than predicting no change. They are those of ideal, clean faces, and can be many times the measured ones, above all on diamond, SiC and nitrides.", "warnings": ["Only those faces of Sc₂O₃ that have small cells were tried, so it may have one of lower energy.", "Nothing tests how far the two crystals would react in time, or whether this interface could be grown. Other faces, endings or oxygen contents can give very different values."], "caution": "Some of these results are doubtful; see the notes after them.", "substrate": {"formula": "Sc2O3", "space_group": "Ia-3", "lattice_lengths_A": [9.841, 9.841, 9.841], "face": "(110)", "cells_in_the_ending": 1, "outer_planes_before_relaxing": "Sc₃O₃, ScO₃ at 0.4 Å, ScO₃ at 1.8 Å, Sc₃O₂ at 2.1 Å", "on_the_relaxed_bare_face": "each element's outermost atom lies at a depth of 0.0 Å for O and 0.1 Å for Sc", "hse06_gap_eV": 5.69, "r2scan_rvv10_gap_without_spin_orbit_coupling_eV": 4.42, "spin_orbit_coupling_included": false, "bare_ionisation_energy_eV": 6.5, "bare_electron_affinity_eV": 0.82}, "film": {"formula": "YNi2", "space_group": "Fd-3m", "lattice_lengths_A": [7.101, 7.101, 7.101], "face": "(110)", "cells_in_the_ending": 1, "outer_planes_before_relaxing": "Ni₂, Y₂Ni₂ at 1.3 Å, Ni₂ at 2.5 Å", "on_the_relaxed_bare_face": "each element's outermost atom lies at a depth of 0.0 Å for Ni and 0.7 Å for Y", "note": "The lattice lengths are the unstrained crystal's, and the bare levels the strained film's.", "bare_work_function_eV": 4.1}, "fit": "2 cells of YNi₂(110) on 1 of Sc₂O₃(110), with [1-12] along [1-1-1], in 68.5 Å² and 180 atoms; the film is strained by −2.0% and −2.0% in the plane and +1.9% along its normal", "values": {"electron_barrier_eV": 1.3, "hole_barrier_eV": 4.38, "work_of_separation_J_per_m2": 2.15, "shortest_distance_across_A": 1.93, "interface_dipole_eV": 1.98}, "standard_errors": {"work_of_separation_J_per_m2": 0.04, "electron_barrier_eV": 0.05, "hole_barrier_eV": 0.05, "interface_dipole_eV": 0.2, "shortest_distance_across_A": 0.01}, "definitions": {"electron_barrier_eV": "The substrate's conduction edge less the Fermi level.", "hole_barrier_eV": "The Fermi level less the substrate's valence edge.", "work_of_separation_J_per_m2": "The energy to part the interface into two relaxed slabs, with the film still strained.", "shortest_distance_across_A": "The shortest distance between an atom of the substrate and one of the film.", "interface_dipole_eV": "How far joining raises the film's levels against the substrate's, from where a common vacuum level puts them.", "standard_errors": "Rough allowances for tied endings, a field in a slab, charge in r²SCAN's bands or a semimetal's gap on the k-mesh. They aren't statistical, and leave out the method's own error."}, "search": ["the learned potential PET-MAD, with D3's dispersion, relaxed 64 placings of 6 pairs of endings, and has a work of separation of 2.40 J/m² for this one", "Sc₂O₃ ends, before relaxing and in one cell of its face, in Sc₃O₃, ScO₃ at 0.4 Å, ScO₃ at 1.8 Å, Sc₃O₂ at 2.1 Å", "YNi₂ ends, before relaxing and in one cell of its face, in Ni₂, Y₂Ni₂ at 1.3 Å, Ni₂ at 2.5 Å"], "other_endings": ["in the same DFT with Sc₂O₃ ending in ScO₃, Sc₃O₂ at 0.4 Å, O at 0.6 Å, Sc₃O₃ at 2.0 Å, which ranks 0.02 J/m² behind: electron barrier 1.41 eV, hole barrier 4.28 eV, dipole +1.73 eV and work of separation 2.13 J/m², with a bare ionisation energy of 6.65 eV for Sc₂O₃ and Ni–O nearest across (its joined cell's furthest atom, of Y, moved 1.27 Å; less sure, for a rearranged joined cell)", "in the same DFT with YNi₂ ending in Ni, Y₂Ni₂ at 1.3 Å, Ni₂ at 2.5 Å (the cut goes through a plane of Ni₂, and leaves it partly filled, with Ni), which ranks 0.04 J/m² behind: electron barrier 1.31 eV, hole barrier 4.38 eV, dipole +1.58 eV and work of separation 2.06 J/m², with a bare work function of 3.70 eV for YNi₂ and Ni–O nearest across (its joined cell's furthest atom, of Y, moved 1.24 Å; less sure, for a rearranged joined cell)", "another pair of endings ties with the first, in this ranking or in the potential's alone, so its values could have come first"], "bonding": "shortest distance across 1.93 Å (Ni–O, the film's atom first); contacts within 1.17 times their covalent radii and 0.7 Å of both atoms' shortest: Ni–O 5.8 per nm² at 1.93–2.09 Å, Y–O 5.8 per nm² at 2.29–2.42 Å, Ni–Sc 11.7 per nm² at 2.61–3.23 Å, Y–Sc 1.5 per nm² at 3.20 Å", "structure": {"cell_A": [[8.523, 0.0, 0.0], [-2.841, 8.035, 0.0], [0.0, 0.0, 46.08]], "symbols": "O Sc O O Sc Sc O Sc O O Sc O O O Sc Sc O O O Sc O Sc O O Sc Sc O Sc O O Sc O O O Sc Sc O O O Sc O Sc O O Sc Sc O Sc O O Sc O O O Sc Sc O O O Sc O Sc O O Sc Sc O Sc O O Sc O O O Sc Sc O O O Sc O Sc O O Sc Sc O Sc O O Sc O O O Sc Sc O O O Sc O Sc O O Sc Sc O Sc O O Sc O O O Sc Sc O O O Sc Y Y Ni Ni Ni Ni Y Y Ni Ni Ni Ni Y Y Ni Ni Ni Ni Y Y Ni Ni Ni Ni Y Y Ni Ni Ni Ni Y Y Ni Ni Ni Ni Y Y Ni Ni Ni Ni Y Y Ni Ni Ni Ni Y Y Ni Ni Ni Ni Y Y Ni Ni Ni Ni", "substrate_atoms": 120, "positions_from_the_learned_potential_A": [[5.07, 3.94, 6.78], [1.15, 2.23, 7.03], [7.68, 1.97, 6.86], [2.6, 6.44, 6.99], [1.4, 8.0, 7.22], [7.05, 4.0, 7.2], [3.16, 1.71, 7.01], [4.49, 5.79, 7.37], [-1.93, 6.01, 7.36], [0.7, 4.11, 7.34], [4.39, 2.84, 8.37], [0.42, 7.02, 8.61], [0.93, 1.19, 8.69], [5.23, 0.88, 8.67], [7.3, 1.27, 8.77], [1.64, 5.3, 8.68], [4.75, 7.26, 8.93], [6.46, 3.25, 8.97], [3.64, 4.73, 8.91], [-1.66, 7.12, 9.02], [0.83, 4.02, 10.17], [4.04, 0.14, 10.31], [3.5, 2.23, 10.25], [6.35, 5.68, 10.46], [1.42, 2.01, 10.55], [4.25, 6.02, 10.53], [2.17, 6.35, 10.57], [-1.21, 3.86, 10.77], [7.85, 1.78, 10.77], [-0.8, 8.02, 10.84], [1.62, 4.88, 11.99], [4.86, 7.31, 12.08], [4.86, 0.72, 12.08], [3.78, 4.79, 12.15], [4.06, 2.73, 12.24], [-1.62, 6.74, 12.24], [6.09, 3.15, 12.33], [1.9, 2.82, 12.4], [-0.41, 5.01, 12.41], [6.9, 1.15, 12.49], [-0.67, 7.93, 13.66], [4.06, 6.17, 13.73], [1.9, 5.99, 13.73], [-0.41, 2.16, 13.91], [-1.42, 4.02, 13.98], [4.26, 0.0, 13.98], [6.09, 5.88, 14.06], [1.62, 1.87, 14.23], [3.78, 2.05, 14.23], [6.35, 0.1, 14.3], [-1.22, 6.89, 15.47], [6.09, 3.02, 15.56], [3.78, 5.22, 15.56], [-0.41, 4.89, 15.63], [1.62, 5.31, 15.72], [7.31, 1.29, 15.72], [1.9, 3.25, 15.81], [0.82, 7.31, 15.88], [0.82, 0.73, 15.88], [4.06, 3.16, 15.97], [3.66, 8.03, 17.14], [6.9, 4.16, 17.21], [-2.17, 6.26, 17.21], [3.51, 1.68, 17.39], [4.26, 6.03, 17.46], [1.42, 2.01, 17.46], [-0.67, 2.34, 17.53], [1.62, 7.89, 17.71], [2.17, 5.8, 17.71], [4.86, 4.02, 17.78], [7.31, 0.86, 18.95], [2.02, 3.29, 19.04], [-0.82, 4.74, 19.04], [0.94, 0.77, 19.11], [-1.62, 6.74, 19.2], [4.06, 2.73, 19.2], [0.41, 7.17, 19.29], [4.74, 6.84, 19.36], [5.27, 1.0, 19.36], [1.22, 5.17, 19.45], [5.01, 3.92, 20.62], [1.22, 2.15, 20.69], [7.58, 1.97, 20.69], [2.43, 6.17, 20.87], [4.26, 0.0, 20.94], [-1.42, 4.02, 20.94], [3.25, 1.86, 21.01], [4.46, 5.88, 21.19], [-1.9, 6.07, 21.19], [0.67, 4.12, 21.26], [4.45, 2.86, 22.42], [0.4, 7.04, 22.54], [0.94, 1.17, 22.53], [5.25, 0.87, 22.63], [7.29, 1.28, 22.61], [1.62, 5.32, 22.61], [4.75, 7.26, 22.78], [6.5, 3.29, 22.85], [3.65, 4.74, 22.83], [-1.64, 7.16, 22.89], [0.79, 3.98, 24.06], [4.01, 0.12, 24.16], [3.47, 2.2, 24.19], [6.37, 5.7, 24.38], [1.4, 1.97, 24.4], [4.27, 5.98, 24.38], [2.2, 6.38, 24.44], [-1.25, 3.87, 24.64], [7.86, 1.74, 24.61], [-0.86, 8.03, 24.8], [1.61, 4.84, 25.7], [4.85, 7.21, 26.12], [4.72, 0.66, 26.09], [3.71, 4.71, 25.87], [4.0, 2.67, 26.2], [-1.58, 6.74, 26.14], [6.05, 3.04, 26.05], [1.81, 2.81, 26.39], [-0.29, 5.18, 26.38], [6.71, 1.04, 26.08], [0.57, 2.16, 39.29], [5.85, 1.44, 39.3], [6.05, 5.81, 38.86], [-1.06, 7.82, 38.86], [5.25, 7.89, 37.93], [1.17, 7.76, 37.94], [-1.02, 6.29, 36.55], [1.75, 1.32, 36.55], [7.47, 1.8, 36.67], [3.21, 7.82, 36.67], [1.09, 7.81, 35.32], [5.32, 7.84, 35.32], [0.38, 2.29, 34.06], [0.35, 5.32, 34.06], [6.05, 5.81, 34.06], [-1.05, 7.82, 34.06], [5.36, 7.81, 32.81], [1.05, 7.84, 32.8], [-1.03, 6.27, 31.47], [1.72, 1.35, 31.41], [7.48, 1.8, 31.58], [3.19, 7.85, 31.63], [1.12, 7.72, 30.27], [5.41, 7.85, 30.3], [0.6, 2.13, 28.28], [6.06, 1.14, 29.21], [6.13, 5.74, 29.06], [-0.95, 7.77, 28.97], [5.38, 7.85, 27.95], [1.25, 7.99, 27.76], [3.41, 6.18, 39.29], [0.17, 5.46, 39.3], [3.21, 1.79, 38.86], [4.63, 3.8, 38.86], [2.41, 3.87, 37.93], [6.85, 3.74, 37.94], [4.67, 2.27, 36.55], [4.59, 5.34, 36.55], [1.79, 5.81, 36.67], [0.37, 3.8, 36.67], [6.78, 3.79, 35.32], [2.48, 3.82, 35.32], [3.22, 6.31, 34.06], [6.04, 1.31, 34.06], [3.21, 1.8, 34.06], [4.63, 3.8, 34.06], [2.49, 3.81, 32.84], [6.73, 3.83, 32.79], [4.61, 2.36, 31.6], [4.47, 5.45, 31.29], [1.75, 5.81, 31.58], [0.36, 3.81, 31.54], [6.87, 3.73, 30.21], [2.45, 3.85, 30.36], [3.76, 5.9, 27.79], [0.32, 5.39, 28.66], [3.28, 1.73, 29.18], [4.64, 3.7, 29.17], [2.46, 3.7, 28.09], [6.55, 3.57, 27.8]], "relaxed_positions_A": [[5.07, 3.94, 6.78], [1.15, 2.23, 7.03], [7.68, 1.97, 6.86], [2.6, 6.44, 6.99], [1.4, 8.0, 7.22], [7.05, 4.0, 7.2], [3.16, 1.71, 7.01], [4.49, 5.79, 7.37], [-1.93, 6.01, 7.36], [0.7, 4.11, 7.34], [4.39, 2.84, 8.37], [0.42, 7.02, 8.61], [0.93, 1.19, 8.69], [5.23, 0.88, 8.67], [7.3, 1.27, 8.77], [1.64, 5.3, 8.68], [4.75, 7.26, 8.93], [6.46, 3.25, 8.97], [3.64, 4.73, 8.91], [-1.66, 7.12, 9.02], [0.83, 4.02, 10.17], [4.04, 0.14, 10.31], [3.5, 2.23, 10.25], [6.35, 5.68, 10.46], [1.42, 2.01, 10.55], [4.25, 6.02, 10.53], [2.17, 6.35, 10.57], [-1.21, 3.86, 10.77], [7.85, 1.78, 10.77], [-0.8, 8.02, 10.84], [1.62, 4.88, 11.99], [4.86, 7.31, 12.08], [4.86, 0.72, 12.08], [3.78, 4.79, 12.15], [4.06, 2.73, 12.24], [-1.62, 6.74, 12.24], [6.09, 3.15, 12.33], [1.9, 2.82, 12.4], [-0.41, 5.01, 12.41], [6.9, 1.15, 12.49], [-0.67, 7.93, 13.66], [4.06, 6.17, 13.73], [1.9, 5.99, 13.73], [-0.41, 2.16, 13.91], [-1.42, 4.02, 13.98], [4.26, 0.0, 13.98], [6.09, 5.88, 14.06], [1.62, 1.87, 14.23], [3.78, 2.05, 14.23], [6.35, 0.1, 14.3], [-1.22, 6.89, 15.47], [6.09, 3.02, 15.56], [3.78, 5.22, 15.56], [-0.41, 4.89, 15.63], [1.62, 5.31, 15.72], [7.31, 1.29, 15.72], [1.9, 3.25, 15.81], [0.82, 7.31, 15.88], [0.82, 0.73, 15.88], [4.06, 3.16, 15.97], [3.66, 8.03, 17.14], [6.9, 4.16, 17.21], [-2.17, 6.26, 17.21], [3.51, 1.68, 17.39], [4.26, 6.03, 17.46], [1.42, 2.01, 17.46], [-0.67, 2.34, 17.53], [1.62, 7.89, 17.71], [2.17, 5.8, 17.71], [4.86, 4.02, 17.78], [7.31, 0.86, 18.95], [2.02, 3.29, 19.04], [-0.82, 4.74, 19.04], [0.94, 0.77, 19.11], [-1.62, 6.74, 19.2], [4.06, 2.73, 19.2], [0.41, 7.17, 19.29], [4.74, 6.84, 19.36], [5.27, 1.0, 19.36], [1.22, 5.17, 19.45], [5.01, 3.92, 20.62], [1.22, 2.15, 20.69], [7.58, 1.97, 20.69], [2.43, 6.17, 20.87], [4.26, 0.0, 20.94], [-1.42, 4.02, 20.94], [3.25, 1.86, 21.01], [4.46, 5.88, 21.19], [-1.9, 6.07, 21.19], [0.67, 4.12, 21.26], [4.46, 2.86, 22.45], [0.4, 7.04, 22.51], [0.95, 1.18, 22.51], [5.26, 0.87, 22.6], [7.3, 1.28, 22.64], [1.63, 5.32, 22.64], [4.75, 7.26, 22.76], [6.5, 3.3, 22.84], [3.65, 4.74, 22.81], [-1.64, 7.17, 22.92], [0.8, 3.99, 24.05], [4.01, 0.13, 24.17], [3.48, 2.2, 24.17], [6.37, 5.7, 24.37], [1.4, 1.98, 24.43], [4.27, 5.98, 24.41], [2.19, 6.38, 24.42], [-1.24, 3.88, 24.68], [7.86, 1.74, 24.6], [-0.85, 8.03, 24.77], [1.59, 4.85, 25.73], [4.82, 7.2, 26.07], [4.71, 0.65, 26.06], [3.69, 4.7, 25.87], [4.0, 2.66, 26.21], [-1.59, 6.76, 26.16], [6.03, 3.05, 26.05], [1.79, 2.8, 26.34], [-0.31, 5.18, 26.37], [6.71, 1.05, 26.12], [0.58, 2.18, 39.33], [5.87, 1.45, 39.34], [6.06, 5.82, 38.89], [-1.04, 7.83, 38.89], [5.26, 7.9, 37.97], [1.18, 7.77, 37.98], [-1.0, 6.31, 36.59], [1.77, 1.33, 36.59], [7.48, 1.81, 36.71], [3.22, 7.84, 36.71], [1.11, 7.83, 35.36], [5.34, 7.85, 35.36], [0.4, 2.31, 34.1], [0.37, 5.34, 34.1], [6.07, 5.83, 34.1], [-1.04, 7.84, 34.1], [5.38, 7.83, 32.84], [1.05, 7.86, 32.83], [-1.04, 6.28, 31.51], [1.72, 1.37, 31.42], [7.49, 1.82, 31.61], [3.2, 7.87, 31.67], [1.11, 7.75, 30.31], [5.42, 7.87, 30.3], [0.62, 2.16, 28.28], [6.07, 1.16, 29.25], [6.15, 5.76, 29.05], [-0.92, 7.79, 28.96], [5.4, 7.87, 27.96], [1.28, 7.99, 27.78], [3.42, 6.2, 39.33], [0.19, 5.47, 39.34], [3.22, 1.81, 38.89], [4.64, 3.82, 38.89], [2.42, 3.89, 37.97], [6.86, 3.76, 37.98], [4.68, 2.29, 36.59], [4.61, 5.35, 36.59], [1.8, 5.83, 36.71], [0.38, 3.82, 36.71], [6.79, 3.81, 35.36], [2.5, 3.83, 35.36], [3.24, 6.32, 34.1], [6.05, 1.32, 34.1], [3.22, 1.81, 34.1], [4.64, 3.82, 34.1], [2.5, 3.83, 32.85], [6.75, 3.85, 32.82], [4.61, 2.39, 31.65], [4.46, 5.49, 31.29], [1.75, 5.84, 31.6], [0.37, 3.84, 31.54], [6.86, 3.76, 30.24], [2.46, 3.87, 30.33], [3.78, 5.94, 27.79], [0.33, 5.42, 28.69], [3.3, 1.75, 29.16], [4.66, 3.73, 29.19], [2.49, 3.72, 28.06], [6.59, 3.57, 27.82]], "largest_force_eV_per_A": 0.048}, "notes_on_the_results": {"warnings": ["The joined cell has rearranged, moving an atom of Y in YNi₂ by 1.4 Å, and another search could end elsewhere."]}, "run_times": ["structure search with the learned potential PET-MAD and D3 (180 atoms): 612 s on 16 vCPUs (AMD EPYC).", "r²SCAN+rVV10 potentials and edges of a bulk crystal in our DFT code (40 atoms): 10 s on 16 vCPUs (Intel Xeon).", "HSE06 band edges of a bulk crystal in our DFT code (40 atoms): 41 s on 60 vCPUs (AMD EPYC).", "r²SCAN+rVV10 relaxation of a slab in our DFT code, 7 runs (60 to 180 atoms): 59 to 926 s each on 16 vCPUs (AMD EPYC).", "r²SCAN+rVV10 single point of a slab in our DFT code, 7 runs (60 to 180 atoms): 63 to 500 s each on 16 vCPUs (AMD EPYC)."]}